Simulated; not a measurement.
{"formula": "ReOF3", "space_group": "P4_2/mnm", "property": "plasma frequency and Fermi velocity", "method": {"name": "r²SCAN+rVV10", "program": "The DFT code and BoltzTraP2 26.3.1", "known_error": "In our tests on 28 metals, its plasma frequencies missed the measured ones by 13% in the median and were mostly too high, most of all in the magnets Fe and FeSn, at 1.7 and 2.6 times the measured."}, "notes": ["BoltzTraP2 interpolated the bands from 225 irreducible k-points. The sums over the Fermi surface are at 300 K, without spin–orbit coupling. The plasma frequency is Drude's, unscreened. All electrons are taken to have one mean free path λ, which isn't calculated. Correlations that make electrons heavier are left out."], "caution": "Some of these results are doubtful; see the notes after them.", "structure": {"cell": {"a": 8.145, "c": 3.698}, "sites": [["Re", "4f", 0.1116, 0.1116, 0], ["O", "4g", 0.389, 0.611, 0], ["F", "4g", 0.1389, 0.8611, 0], ["F", "8i", 0.1045, 0.3383, 0]], "relaxed_in": "r²SCAN+rVV10", "starting_structure": "a guess, made by putting other elements into another crystal's structure, and relaxing or resizing it with learned potentials"}, "values": {"plasma_frequency_eV": 3.75, "rms_fermi_velocity_1e5_m_per_s": 5.49, "resistivity_times_mean_free_path_1e-16_ohm_m2": 20.9, "lowest_plasma_frequency_eV": 0.03, "highest_plasma_frequency_eV": 6.5, "resistivity_times_mean_free_path_along_best_axis_1e-16_ohm_m2": 6.98, "resistivity_times_mean_free_path_along_worst_axis_1e-16_ohm_m2": null}, "ground_state": {"method": "r²SCAN+rVV10", "program": "dft", "energy_above_hull_meV_per_atom": 25, "magnetic_order": "none"}, "notes_on_the_results": {"notes": ["The plasma frequency is 0.03 eV in the ab plane and 6.50 along c, with a root mean square of 3.75. On their own k-mesh, these sums have 0.22 states per eV and atom at the Fermi level.", "The resistivity times λ is over 100000 × 10⁻¹⁶ Ω m² in the ab plane and 6.98 along c, with a harmonic mean of 20.9. A product of over 999 isn't given as a value, since it is only rough, and the k-mesh's noise can make it far too low.", "A plasma frequency under 0.2 eV may be mostly the k-mesh's noise.", "Its free electrons move almost only along one direction. Such a metal often opens a gap by a Peierls distortion, which needs a larger cell or less symmetry than the relaxation allows.", "The remaining notes are on the crystal's structure and ground state.", "In our runs, under 1% of the halogen-rich crystals that began from a measured structure were metals without moments. So the real crystal may distort, split its valences or take moments, and have a gap, though HSE06 seldom opened one in such a metal's own structure.", "Spin–orbit coupling takes the ground state's density of states at the Fermi level from 0.25 to 0.19 per eV per atom."]}, "run_times": {"this_property": ["r²SCAN+rVV10 single point with band energies, 5 runs (20 atoms, 192 k-points): from 10 s (bands at 45 k-points) to 33 s (bands at 320 k-points) on 16 vCPUs, summing to 1.8 min.", "BoltzTraP2, band interpolation and Boltzmann transport, 3 runs (20 atoms, 8 bands): from 3 s (45 irreducible k-points) to 4 s (225 irreducible k-points) on 4 vCPUs, summing to 11 s.", "Together these used 29 vCPU-minutes."]}}